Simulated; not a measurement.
{"formula": "Y5Mn2C7", "space_group": "Cmmm", "property": "magnetocrystalline anisotropy and orbital moments", "method": {"name": "r²SCAN with spin–orbit coupling, in the projected form, by second variation, summed by tetrahedra", "program": "dft", "known_error": "On 20 ferromagnetic metals in our tests, given their measured structures and orders, it had the measured easy direction for 16 and the anisotropy constant within a factor of two for 10, but another order can reverse its sign. r²SCAN has no unique form for spins that can tilt. On 60 random magnets with small cells, in the DFT code but with smearing, older PAW data and coarser k-meshes, the spin–orbit part in its multicollinear form, which we trust less, differed from the projected form's by a median of 21%, and had the other sign for 6. In the projected form, second variation came within 10% of self-consistent runs for 56 of the 58 of those that had both."}, "notes": ["The anisotropy is for 0 K, and includes the dipolar energy. We haven't tested the orbital moments against measurements.", "An element's sites are numbered as they come in the structure.", "The remaining notes are on the crystal's structure and ground state.", "r²SCAN can give a metal moments that are too large, or that the real one lacks, and can choose the wrong order."], "values": {"anisotropy_constant_MJ_per_m3": 0.14, "anisotropy_energy_meV_per_magnetic_atom": 0.085, "easy_axis": "b", "hard_axis": "a", "direction_is_clear_of_the_k_point_error": true, "orbital_moments_μB": {"spins along b": {"Mn": -0.004, "C4": -0.002}, "spins along c": {"Mn": 0.003, "C4": -0.002}}}, "structure": {"cell": {"a": 7.86, "b": 14.459, "c": 3.496}, "sites": [["Y", "2a", 0, 0, 0], ["Y", "8q", 0.2073, 0.3669, 0.5], ["Mn", "4i", 0, 0.2104, 0], ["C", "2b", 0.5, 0, 0], ["C", "4e", 0.25, 0.25, 0], ["C", "4g", 0.3294, 0, 0], ["C", "4j", 0, 0.1256, 0.5]], "relaxed_in": "r²SCAN", "starting_structure": "a guess, made by putting other elements into a structure that a learned potential had relaxed, and scaling its cell"}, "ground_state": {"method": "r²SCAN", "program": "dft", "energy_above_hull_meV_per_atom": 61, "magnetic_order": "antiferromagnetic"}, "notes_on_the_results": {"notes": ["In the calculated order, spins are parallel out to 3.50 Å, and opposed in all of the Mn–Mn pairs at 4.09 Å and in all at 5.38 Å. The real crystal's pattern can be another.", "Spin–orbit coupling is added to the collinear state by second variation. In r²SCAN the spin moments within atomic spheres are Mn ±2.61, C4 ±0.16 μB.", "The easiest direction is b. Spins along c cost 0.085 meV per magnetic atom more, and along a, the hardest, 0.182. The barrier between the first two is K = 0.136 MJ/m³, to within about 0.008 from the k-points and how they are summed.", "In meV per magnetic atom, the energy along c less that along b is made of +0.111 from spin–orbit coupling in second variation with smearing, −0.003 from removing the smearing and −0.023 from the dipolar fields between the atoms (without a sample's shape). Half the change in each element's spin–orbit energy is Y +0.043, Mn +0.066, C −0.001. That splits what two elements cause together equally between them, and would add up to the first part if second order were exact.", "Orbital moments are means over a site's atoms, projected on orthogonalised (Löwdin) atomic orbitals, in second variation, and positive where parallel to the atom's spin.", "The dipolar part is summed over the spin density of the run without spin–orbit coupling. It leaves out each atom's field on itself, taking an atom to be all the points that lie nearest to it. With touching spheres as the atoms, it would be −0.018 meV per magnetic atom, in place of −0.023.", "In its projected form, r²SCAN sees the spin density only along the direction that is being tested, so a tilt of the spins away from that direction has no exchange field.", "The finest k-mesh has 7,425 points. The directions' energies are summed on it by tetrahedra, which have no smearing but converge more slowly with the k-mesh. The density, the spin and orbital moments and the elements' shares have a Gaussian smearing of 0.1 eV. The PAW data and the cutoff, of 528 eV, are the defaults of the DFT code."]}, "run_times": {"this_property": ["r²SCAN single point (14 atoms, 275 k-points, spin-polarised): 65 s on 4 vCPUs (Intel Xeon).", "NumPy and SciPy, dipolar sum over the spin density: 11 s on 4 vCPUs (Intel Xeon).", "r²SCAN single point with force-theorem magnetic anisotropy, continued from the converged state, 2 runs (14 atoms, 275 k-points, spin-polarised): 8.2 min (2,200-point k-mesh for the non-self-consistent bands) and 21 min (7,425-point k-mesh for the non-self-consistent bands) on 4 vCPUs (Intel Xeon).", "Together these used 2.0 vCPU-hours."]}}